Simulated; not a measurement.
{"series": "Adsorption of CF3 on monoclinic HfO₂(-111)", "what_changes": "how the surface is ended", "about": "These values are gathered from the members' own records, and the series may have further members that aren't given here. A pair of members is compared in the methods that have both. The methods disagree on it if two put it in opposite orders, each by more than any stated margin, and it's otherwise too close to tell if one is within that margin. Signs are counted likewise. A percentage is null where the mean size is within the margin. Agreement between methods doesn't show that they're right.", "quantities": [{"quantity": "adsorption energy, in eV", "methods_and_checks": ["Plane-wave PAW DFT, with one adsorbate in a periodic slab's cell. A learned potential proposed the poses, r²SCAN+rVV10 relaxed the best, and the other functionals took its lowest structure, which they relaxed again on metals and left as it was elsewhere, so another form may be lower in them. Each value is for the lowest structure found in which the adsorbate stays whole, counted from the clean slab and the free adsorbate, and is negative for binding. A member that reacted in every start, or in effect in its lowest structure, is missing. Reactions weren't searched for and no barrier was calculated, so a member with no remark on a lower product may be only metastable too. Members can also differ in their cell, as each one's coverage shows, and unlike surfaces in their slab's thickness and in how fully they're ended."], "members": [{"member": "bare monoclinic HfO₂(-111)", "note": "0.8 per nm²; C bonded to the surface's O at 1.28 Å; its class is unchecked against measurements", "r²SCAN+rVV10": -1.3, "rev-vdW-DF2": -1.16, "RPBE-D3": -0.81, "HSE06-D3": -1.22, "ωB97M-V": -1.28}, {"member": "fluorinated monoclinic HfO₂(-111), with 18.3 F per nm²", "note": "0.8 per nm²; no bond to the surface; counted from a metastable form of the clean slab; its class is unchecked against measurements", "r²SCAN+rVV10": -0.32, "rev-vdW-DF2": -0.17, "RPBE-D3": -0.07, "HSE06-D3": -0.21, "ωB97M-V": -0.29}, {"member": "hydroxylated monoclinic HfO₂(-111), with 2.3 terminal OH and 2.3 bridging OH per nm²", "note": "0.8 per nm²; C bonded to the surface's O at 1.26 Å, hydrogen-bonded, with 1 O–H bond of the slab opened; its class is unchecked against measurements", "r²SCAN+rVV10": -1.11, "rev-vdW-DF2": -0.9, "RPBE-D3": -0.51, "HSE06-D3": -1.0, "ωB97M-V": -1.08}], "agreement": {"margin": 0.05, "all methods": {"on_each_member's_sign": {"agree": 3, "disagree": 0}, "on_each_pair's_order": {"agree": 3, "disagree": 0}}, "rev-vdW-DF2 against r²SCAN+rVV10": {"on_each_member's_sign": {"agree": 3, "disagree": 0}, "on_each_pair's_order": {"agree": 3, "disagree": 0}, "mean_difference": 0.167, "mean_absolute_difference_as_percent_of_the_mean_size": 18.3, "mean_absolute_difference_in_changes_between_members_as_percent_of_their_mean_size": 7.1}, "RPBE-D3 against r²SCAN+rVV10": {"on_each_member's_sign": {"agree": 3, "disagree": 0}, "on_each_pair's_order": {"agree": 3, "disagree": 0}, "mean_difference": 0.447, "mean_absolute_difference_as_percent_of_the_mean_size": 49.1, "mean_absolute_difference_in_changes_between_members_as_percent_of_their_mean_size": 35.7}, "HSE06-D3 against r²SCAN+rVV10": {"on_each_member's_sign": {"agree": 3, "disagree": 0}, "on_each_pair's_order": {"agree": 3, "disagree": 0}, "mean_difference": 0.1, "mean_absolute_difference_as_percent_of_the_mean_size": 11.0, "mean_absolute_difference_in_changes_between_members_as_percent_of_their_mean_size": 3.1}, "ωB97M-V against r²SCAN+rVV10": {"on_each_member's_sign": {"agree": 3, "disagree": 0}, "on_each_pair's_order": {"agree": 3, "disagree": 0}, "mean_difference": 0.0267, "mean_absolute_difference_as_percent_of_the_mean_size": 2.9, "mean_absolute_difference_in_changes_between_members_as_percent_of_their_mean_size": 1.0}}}]}